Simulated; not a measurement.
{"formula": "SrIn2As2O7", "space_group": "R32", "property": "elastic stiffness", "method": {"name": "r²SCAN, from the stresses under small strains with the atoms relaxed, at 0 K", "program": "dft", "known_error": "In our tests of r²SCAN on semiconductors and insulators without moments, the bulk modulus was typically 6% from the measured one (167 crystals), and the shear modulus 4%, mostly too high (57)."}, "notes": ["The remaining notes are on the crystal's structure and ground state.", "The gap in r²SCAN is typically 20 to 30% too narrow, by our tests."], "caution": "Some of these results are doubtful; see the notes after them.", "values": {"bulk_modulus_GPa": null, "shear_modulus_GPa": null, "young_modulus_GPa": null, "poisson_ratio": null, "elastically_stable": null, "elastic_constants_GPa": null, "density_g_per_cm3": 4.26}, "structure": {"cell": {"a": 5.479, "c": 26.031}, "sites": [["Sr", "3a", 0, 0, 0], ["In", "6c", 0, 0, 0.4248], ["As", "6c", 0, 0, 0.2395], ["O", "3b", 0, 0, 0.5], ["O", "18f", 0.0412, 0.3936, 0.94]], "relaxed_in": "r²SCAN", "starting_structure": "a guess, made by putting other elements into a known structure and scaling its cell"}, "ground_state": {"method": "r²SCAN", "program": "dft", "energy_above_hull_meV_per_atom": 146, "magnetic_order": "none"}, "notes_on_the_results": {"notes": ["A strain of about 1% moves atoms by up to 0.39 Å, too far for the stresses to be taken as linear in it, so there are no reliable elastic constants. The crystal is very soft along that motion, or unstable. Atoms of the site O1, counting that element's sites in the structure's order, move furthest, one of them roughly along [110], under the strain ε₁ = −0.2%, ε₂ = −0.8%, ε₆ = −0.9% (x along a and y in the plane of a and b).", "A linear fit to the stresses all the same gives, in GPa, C₁₁ = 81.3, C₁₂ = 68.1, C₁₃ = 23.5, C₃₃ = 44.1, C₄₄ = 6.2, C₁₄ = 2.4 (atoms relaxed under strains of about 1%, x along a and y in the plane of a and b). Hill's mean of those gives a bulk modulus of 43.4 GPa and a shear modulus of 8.1 GPa. These numbers may be far off, and don't count as results."]}, "run_times": {"this_property": ["r²SCAN relaxation in a fixed cell for the elastic constants, 4 runs (12 atoms, 108 k-points): from 19 s (5 steps) to 26 s (9 steps) on 16 vCPUs (AMD EPYC), summing to 94 s."]}}